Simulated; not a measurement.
{"title": "Te (adatom) + As (top layer) → Te (top layer) + As (adatom), on GaAs(110)", "sort": "incorporation of an adatom", "process": "epitaxy on GaAs from the vapour, or its doping, pretreatment or contamination", "equation": "Te (adatom) + As (top layer) → Te (top layer) + As (adatom)", "surface": "GaAs(110): unreconstructed, and the face of cleavage rather than the usual one of growth. It is clean.", "series": [{"series": "incorporation of an adatom, as the dopant changes (its sublattice: anion sites; crystal: GaAs; face: (110); cover: none)", "what_changes": "the dopant", "here": "Te"}, {"series": "incorporation of an adatom, as the crystal changes (dopant: Te; its sublattice: anion sites; face: (110); cover: none)", "what_changes": "the crystal", "here": "GaAs"}], "method": {"slab": "The slab has 5 atomic layers, and was built at the bulk's r²SCAN+rVV10 lattice constants. Its lowest layer is held, as is the underside's ending of H. The top's reconstruction and cover were chosen, and weren't tested against others. For this record DFT relaxed all but the 24 held atoms of the slab's 73 (Ga₃₀As₃₀H₁₂Te), in a periodic cell of 11.98 by 11.30 Å at 90° (1.35 nm²) that is 22.5 Å high.", "dft": "Plane-wave PAW DFT in our DFT code, with a cutoff of 510 eV (around which the plane waves fade out), a 2×2 mesh of k-points shifted from Γ by 0.5 and 0.5 of a step, Gaussian smearing of 0.02 eV and a dipole correction. Structures were converged on r²SCAN+rVV10's own forces, to 0.03 eV/Å unless a doubt says otherwise, by our optimiser, in which a learned potential only chooses the next point. Each energy is then a single point with a search for lower electronic states, magnetic ones included. The values in HSE06-D3(BJ), rev-vdW-DF2, RPBE and ωB97M-V are such single points on r²SCAN+rVV10's structures, and not those methods' own minima or saddles. RPBE has no dispersion term, so can put a state that dispersion binds, as it does a large adsorbed molecule, far too high.", "search": "Where a state's sites or forms were searched, that was done with the potential PET-MAD (PET-MAD-S 1.6, learned from r²SCAN without spin), with D3(BJ) added. DFT relaxed the lowest few, and its lowest is given, passing over any that were seen to have split or swapped atoms. A lower form may exist."}, "known_errors": ["This sort of energy hasn't been checked against measurements.", "On our structures, mostly of non-metals, VASP's single points repeated 133 of r²SCAN+rVV10's barriers to 0.008 eV on average (1% of their mean size), and 159 reaction energies to 0.012 eV (1%). A finer k-mesh moved such values by under 0.01 eV on average (under 1%), and by 0.17 eV at most.", "Energies are electronic ones, extrapolated to no smearing, with no zero-point, thermal or entropy terms and no spin–orbit coupling. They hold for this slab and coverage, and the slab's size wasn't varied for this case."], "values": [{"quantity": "incorporation energy", "definition": "The change in energy as an adatom of Te and one As atom of the top layer swap roles, which is negative where that is favoured. Each adatom is in the lowest place that was found near the site, other than those in which it enters the lattice, which can be lower. The displaced atom is kept out of the dopant's own bonds, where it can lie lower. No path between the two was calculated.", "eV": {"r²SCAN+rVV10": 0.12, "HSE06-D3(BJ)": 0.11, "rev-vdW-DF2": 0.07, "RPBE": 0.08, "ωB97M-V": 0.21}, "agreement": "The slab's 4 methods with dispersion agree on the sign, and span 0.14 eV, or 117% of r²SCAN+rVV10's value. RPBE, without dispersion, has the same sign as r²SCAN+rVV10."}], "states": {"about": "All of these are r²SCAN+rVV10's, unless a key names another method. An atom's number is its place in the cell, and a bonded neighbour is any atom within about 1.3 times the sum of the covalent radii, which at a saddle can be a mere contact. A slab's gap and edges are those of the whole thin slab at its k-points, surface states and underside included, so they aren't the material's own. Those points omit Γ, so they can overstate even the slab's gap, and serve only to compare states. The dipole is the whole cell's, and is positive where its positive end is on top.", "each": [{"state": "Te as an adatom", "formula": "Ga₃₀As₃₀H₁₂Te", "forms_relaxed_by_dft": 4, "bonded_neighbours_Å": {"Te73": "As8 2.60, Ga5 2.82", "As2": "Ga4 2.40, Ga14 2.42, Ga5 2.46"}, "bader_charges_e": {"Te73": -0.27, "As2": -0.62}, "gap_eV": {"r²SCAN+rVV10": 1.58, "HSE06-D3(BJ)": 2.01}, "band_edges_from_the_vacuum_eV": {"r²SCAN+rVV10": {"highest_filled": -5.51, "lowest_empty": -3.93}, "HSE06-D3(BJ)": {"highest_filled": -5.71, "lowest_empty": -3.7}}, "dipole_e_Å": -0.21, "positions_Å": "As2 3.97 1.13 15.50; Ga4 2.00 2.37 14.91; Ga5 5.73 2.80 15.15; As8 4.13 6.82 15.20; Ga14 4.00 -0.05 13.39; Te73 4.48 4.76 16.75"}, {"state": "Te in the top layer, and the As atom that it displaced as an adatom nearby", "formula": "Ga₃₀As₃₀H₁₂Te", "forms_relaxed_by_dft": 7, "bonded_neighbours_Å": {"As73": "As9 2.51, Ga5 2.53, Ga6 2.66", "Te2": "Ga4 2.62, Ga14 2.68, Ga5 2.99"}, "bader_charges_e": {"As73": -0.33, "Te2": -0.52}, "gap_eV": {"r²SCAN+rVV10": 1.53, "HSE06-D3(BJ)": 1.94}, "band_edges_from_the_vacuum_eV": {"r²SCAN+rVV10": {"highest_filled": -5.39, "lowest_empty": -3.86}, "HSE06-D3(BJ)": {"highest_filled": -5.57, "lowest_empty": -3.63}}, "dipole_e_Å": -0.21, "positions_Å": "Te2 4.11 1.45 15.56; Ga4 1.78 2.46 14.93; Ga5 6.63 3.01 15.22; Ga6 9.68 2.86 15.22; As9 8.03 6.66 15.25; Ga14 4.03 -0.08 13.36; As73 8.13 4.53 16.59"}]}, "run_times": ["relaxations with the learned potential PET-MAD and D3(BJ), 2 runs (73 atoms): 107 to 120 s each on 8 vCPUs (AMD EPYC, Intel Xeon).", "r²SCAN+rVV10 relaxation in our DFT code, with the learned potential PET-MAD choosing the steps, 11 runs (73 atoms): 64 to 288 s each on 16 vCPUs (AMD EPYC, Intel Xeon).", "r²SCAN+rVV10 single point in our DFT code, with a search for lower electronic states, 11 runs (73 atoms): 91 to 211 s each on 16 vCPUs (AMD EPYC, Intel Xeon).", "rev-vdW-DF2 single point in our DFT code, with a search for lower electronic states, 2 runs (73 atoms): 77 to 107 s each on 16 vCPUs (AMD EPYC, Intel Xeon).", "RPBE single point in our DFT code, with a search for lower electronic states, 2 runs (73 atoms): 72 to 75 s each on 16 vCPUs (AMD EPYC).", "HSE06-D3(BJ) single point in our DFT code, with a search for lower electronic states (73 atoms): 826 s on 16 vCPUs (Intel Xeon).", "ωB97M-V single point in our DFT code, with a search for lower electronic states (73 atoms): 4,244 s on 16 vCPUs (Intel Xeon).", "HSE06-D3(BJ) single point in our DFT code, with a search for lower electronic states (73 atoms): 24 s on one H100.", "ωB97M-V single point in our DFT code, with a search for lower electronic states (73 atoms): 51 s on one H100."]}